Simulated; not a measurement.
{"series": "Adsorption of the β-diketones on bare anatase TiO₂(101)", "what_changes": "the end groups", "about": "These values are gathered from the members' own records, and the series may have further members that aren't given here. A pair of members is compared in the methods that have both. The methods disagree on it if two put it in opposite orders, each by more than any stated margin, and it's otherwise too close to tell if one is within that margin. Signs are counted likewise. A percentage is null where the mean size is within the margin. Agreement between methods doesn't show that they're right.", "quantities": [{"quantity": "adsorption energy, in eV", "methods_and_checks": ["Plane-wave PAW DFT, with one adsorbate in a periodic slab's cell. A learned potential proposed the poses, r²SCAN+rVV10 relaxed the best, and the other functionals took its lowest structure, which they relaxed again on metals and left as it was elsewhere, so another form may be lower in them. Each value is for the lowest structure found in which the adsorbate stays whole, counted from the clean slab and the free adsorbate, and is negative for binding. A member that reacted in every start, or in effect in its lowest structure, is missing. Reactions weren't searched for and no barrier was calculated, so a member with no remark on a lower product may be only metastable too. Members can also differ in their cell, as each one's coverage shows, and unlike surfaces in their slab's thickness and in how fully they're ended."], "members": [{"member": "Hacac", "note": "0.9 per nm²; O bonded to the surface's Ti at 2.19 Å", "r²SCAN+rVV10": -1.31, "rev-vdW-DF2": -1.06, "RPBE-D3": -0.94, "HSE06-D3": -1.33, "ωB97M-V": -1.35}, {"member": "Htfac", "note": "0.9 per nm²; O bonded to the surface's Ti at 2.19 Å; its class is unchecked against measurements. ", "r²SCAN+rVV10": -1.26, "rev-vdW-DF2": -1.01, "RPBE-D3": -0.96, "HSE06-D3": -1.24, "ωB97M-V": -1.31}, {"member": "Hhfac", "note": "0.9 per nm²; O bonded to the surface's Ti at 1.93 Å; the search also met a lower product of a reaction, at -1.56 eV in r²SCAN+rVV10; its class is unchecked against measurements", "r²SCAN+rVV10": -1.21, "rev-vdW-DF2": -0.71, "RPBE-D3": -0.22, "HSE06-D3": -1.1, "ωB97M-V": -1.34}], "agreement": {"margin": 0.05, "all methods": {"on_each_member's_sign": {"agree": 3, "disagree": 0}, "on_each_pair's_order": {"agree": 0, "disagree": 0, "too_close_to_tell": 3}}, "rev-vdW-DF2 against r²SCAN+rVV10": {"on_each_member's_sign": {"agree": 3, "disagree": 0}, "on_each_pair's_order": {"agree": 1, "disagree": 0, "too_close_to_tell": 2}, "mean_difference": 0.333, "mean_absolute_difference_as_percent_of_the_mean_size": 26.5, "mean_absolute_difference_in_changes_between_members_as_percent_of_their_mean_size": 250.0}, "RPBE-D3 against r²SCAN+rVV10": {"on_each_member's_sign": {"agree": 3, "disagree": 0}, "on_each_pair's_order": {"agree": 1, "disagree": 0, "too_close_to_tell": 2}, "mean_difference": 0.553, "mean_absolute_difference_as_percent_of_the_mean_size": 43.9, "mean_absolute_difference_in_changes_between_members_as_percent_of_their_mean_size": 690.0}, "HSE06-D3 against r²SCAN+rVV10": {"on_each_member's_sign": {"agree": 3, "disagree": 0}, "on_each_pair's_order": {"agree": 1, "disagree": 0, "too_close_to_tell": 2}, "mean_difference": 0.0367, "mean_absolute_difference_as_percent_of_the_mean_size": 4.0, "mean_absolute_difference_in_changes_between_members_as_percent_of_their_mean_size": 130.0}, "ωB97M-V against r²SCAN+rVV10": {"on_each_member's_sign": {"agree": 3, "disagree": 0}, "on_each_pair's_order": {"agree": 0, "disagree": 0, "too_close_to_tell": 3}, "mean_difference": -0.0733, "mean_absolute_difference_as_percent_of_the_mean_size": 5.8, "mean_absolute_difference_in_changes_between_members_as_percent_of_their_mean_size": 90.0}}}]}